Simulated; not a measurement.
{"property": "nucleation of a metal on a surface: a small cluster, flat against heaped", "metal": "In", "atoms": 4, "substrate": "Ir(111)", "series": ["In clusters on Ir(111), by the number of atoms", "Clusters of 4 atoms on Ir(111), by the metal", "Clusters of 4 In atoms, by the substrate"], "slab": "The slab was cut from the bulk crystal, and its lowest 32 atoms are held. Its cell has 64 atoms.", "method": "Plane-wave PAW DFT, with a dipole correction, a 3×3 k-mesh and 0.15 eV of Gaussian smearing, from which the energies are extrapolated to none. r²SCAN+rVV10 (cutoff 570 eV) chose the structures. RPBE (420 eV) and PBEsol (420 eV) relaxed those again wherever they give a value, with no wider search. Each of these has its own lattice constant. In the DFT code each final energy had a search for lower electronic states with collinear spins, which doesn't try every magnetic order. There is no spin–orbit, zero-point or thermal term, and no vibrations were calculated. The free atom is in each method's lowest state, which needn't be the real atom's.", "search": "The learned potentials PET-MAD-S v1.6.0 and PET-OMat-S v1.0.0 (with D3) relaxed 200 random, grown and altered starts, and any that split or came within 4.3 Å of its periodic image was dropped. r²SCAN+rVV10 at 450 eV on a 2×2 k-mesh shifted off Γ began to relax 15 of their low structures, and went on with 8, of which 4 had the full settings. A potential also chose some of the relaxations' steps, but every structure here ends on DFT's own forces (at most 0.06 eV/Å, or 0.08 in the other relaxed methods).", "definitions": "A cluster is heaped if an atom sits on top of others, or stands over 1.2 Å above one and clearly further from the slab, so an upright one counts. Any other is called flat, and can be tilted, puckered or even three-dimensional. Either may be a saddle. One under which a bond of the slab has parted counts apart, as reacted. Reactions, alloying and defects weren't searched for. But for their difference, the energies are of the lower of flat and heaped, and a positive binding is a gain.", "known_errors": "This method missed our own marks against measurements. In r²SCAN+rVV10, dimers' binding on metals had a median error of 47% (0.09 eV; always guessing the measured median gives 34%), too strong in 6 of 14, with the right sign in 10 of 11 changes over 0.1 eV. Lone atoms' binding, nearly all on metals, had a median error of 26% (0.53 eV; always guessing the measured median gives 15%), too strong in 21 of 26, with the right sign in 48 of 62 changes over 0.1 eV. Whether the flat cluster of six is the lower gave the observed wetting in 50 of 59 pairs, and wrongly said 'wets' in 9 and 'does not wet' in 0, while guessing that metals alone are wetted gets 50. No nitride, silica or passivated face was among these. A search of twice the effort from another seed, on 25 random pairs of this sort, ended over 0.1 eV lower for 8 of 129 structures and as much higher for 1 (by at most 1.2 eV, or 11% of that one's binding against free atoms). It found 6 forms that the first hadn't, and missed 3. With a denser mesh (and a metal one layer thicker) or a wider sheet, the binding per atom of 12 clusters of four against free atoms moved by at most 0.09 eV (2%). Heaped less flat moved by at most 0.11 eV (10% of its mean size), but for one case whose new search missed the lowest heap, by 2.0 eV.", "doubts": ["Some of these results are doubtful; see the notes after them."], "energies_eV": {"heaped less flat, for the whole cluster (positive if flat is lower)": {"r²SCAN+rVV10": 1.16, "RPBE": 0.72, "PBEsol": 1.03}, "binding per atom, against lone adatoms": {"r²SCAN+rVV10": 0.08, "RPBE": -0.01, "PBEsol": 0.08}, "binding of the last atom, against a lone adatom": {"r²SCAN+rVV10": 0.12, "RPBE": -0.03, "PBEsol": 0.09}, "binding per atom, against free atoms": {"r²SCAN+rVV10": 3.75, "RPBE": 2.81, "PBEsol": 3.67}, "binding against two clusters, of 2 and 2 atoms": {"r²SCAN+rVV10": 0.21, "RPBE": -0.01, "PBEsol": 0.22}}, "agreement_on_the_sign": {"heaped less flat, for the whole cluster (positive if flat is lower)": "all 3 methods agree", "binding per atom, against lone adatoms": "too close to tell, as a value is within 0.04 eV of zero"}, "structures_in_r²SCAN+rVV10": {"surface_cell_ang": [[10.84, 0.0], [5.42, 9.39]], "flat": {"shape": "planar", "raised_atoms": 0, "distances_between_neighbours_ang": [3.08, 3.09, 3.22, 3.22], "each_atom's_nearest_in_the_slab_ang": ["Ir 2.71, Ir 2.84, Ir 2.87", "Ir 2.71, Ir 2.84, Ir 2.86", "Ir 2.71, Ir 2.82, Ir 2.87", "Ir 2.71, Ir 2.82, Ir 2.87"], "heights_over_the_clean_slab's_highest_atom_but_H_ang": [2.34, 2.34, 2.34, 2.34], "largest_move_of_a_slab_atom_but_H_ang": 0.06, "bader_charge_e": 1.77, "atoms'_Hirshfeld_moments_muB": [0.0, 0.0, 0.0, 0.0], "moment_of_the_cell_muB": 0.0, "work_function_eV": 4.69, "binding_within_the_cluster_lifted_off_and_frozen_eV": 4.85, "binding_of_that_frozen_cluster_to_the_slab_eV": 10.13, "distance_to_its_periodic_image_ang": 6.6, "atoms_from_its_middle_ang": ["In -1.55 1.61 0.00", "In 1.54 1.61 0.00", "In -1.54 -1.61 0.00", "In 1.54 -1.61 0.00"], "nearest_slab_atoms_ang": ["Ir -2.74 2.36 -2.31", "Ir 2.75 2.36 -2.31", "Ir -2.74 -2.38 -2.31", "Ir 2.74 -2.38 -2.31", "Ir 1.37 -0.02 -2.32", "Ir -1.37 -0.02 -2.32", "Ir 0.00 2.36 -2.29", "Ir 0.00 -2.37 -2.30"]}, "heaped": {"shape": "three-dimensional", "raised_atoms": 1, "distances_between_neighbours_ang": [3.04, 3.04, 3.04, 3.3, 3.3, 3.31], "each_atom's_nearest_in_the_slab_ang": ["Ir 2.64, Ir 2.88, Ir 2.89", "Ir 2.64, Ir 2.88, Ir 2.90", "Ir 2.64, Ir 2.88, Ir 2.89", "Ir 4.91"], "heights_over_the_clean_slab's_highest_atom_but_H_ang": [2.34, 2.34, 2.34, 4.71], "largest_move_of_a_slab_atom_but_H_ang": 0.07, "bader_charge_e": 1.48, "atoms'_Hirshfeld_moments_muB": [0.0, 0.0, 0.0, 0.0], "moment_of_the_cell_muB": 0.0, "work_function_eV": 4.57, "binding_within_the_cluster_lifted_off_and_frozen_eV": 4.69, "binding_of_that_frozen_cluster_to_the_slab_eV": 9.13, "distance_to_its_periodic_image_ang": 7.5, "atoms_from_its_middle_ang": ["In 1.64 0.97 -0.59", "In -1.66 0.94 -0.59", "In 0.02 -1.91 -0.59", "In 0.00 0.00 1.78"], "nearest_slab_atoms_ang": ["Ir -2.75 1.59 -2.91", "Ir 0.00 -3.18 -2.91", "Ir 2.76 1.59 -2.91", "Ir 0.00 1.59 -2.87", "Ir -1.38 -0.80 -2.87", "Ir 1.38 -0.79 -2.87"]}}, "lone_adatom": {"binding_against_the_free_atom_eV": {"r²SCAN+rVV10": 3.67, "RPBE": 2.82, "PBEsol": 3.59}, "in_r²SCAN+rVV10": {"each_atom's_nearest_in_the_slab_ang": ["Ir 2.78, Ir 2.78, Ir 2.78"], "heights_over_the_clean_slab's_highest_atom_but_H_ang": [2.28], "largest_move_of_a_slab_atom_but_H_ang": 0.06, "bader_charge_e": 0.57, "atoms'_Hirshfeld_moments_muB": [0.0], "moment_of_the_cell_muB": 0.0, "work_function_eV": 5.09}}, "free_atom's_unpaired_electrons": {"r²SCAN+rVV10": 1.0, "RPBE": 1.0, "PBEsol": 1.0}, "clean_slab_in_r²SCAN+rVV10": {"work_function_eV": 5.57}, "other_runs": "Those of the lone adatom, the clean slab and the other references are in this pair's record of two atoms, and each smaller cluster's in its own.", "notes_on_the_results": {"doubts": ["With 4 In a learned potential gave a lower structure that came too near its periodic image, such as an endless chain, so a larger cell may hold a lower and longer shape."]}, "run_times": ["search for a cluster's structures on the learned potential PET-MAD-S v1.6.0 (68 atoms): 397 s on 8 vCPUs (AMD EPYC).", "search for a cluster's structures on the learned potential PET-OMat-S v1.0.0 (68 atoms): 195 s on 8 vCPUs (AMD EPYC).", "r²SCAN+rVV10 points of a first look at a cluster (first steps chosen on PET-MAD-S v1.6.0, corrected to them), in the DFT code, 7 runs (68 atoms): 17 to 19 s each on one H100.", "r²SCAN+rVV10 points of a first look at a cluster (first steps chosen on PET-OMat-S v1.0.0, corrected to them), in the DFT code, 8 runs (68 atoms): 15 to 17 s each on one H100.", "r²SCAN+rVV10 points that relax a cluster, with the search for lower states (first steps chosen on PET-OMat-S v1.0.0, corrected to them), in the DFT code, 4 runs (68 atoms): 45 to 47 s each on one H100.", "RPBE points that relax a cluster, with the search for lower states (first steps chosen on PET-OMat-S v1.0.0, corrected to them), in the DFT code, 2 runs (68 atoms): 25 s each on one H100.", "PBEsol points that relax a cluster, with the search for lower states (first steps chosen on PET-OMat-S v1.0.0, corrected to them), in the DFT code, 2 runs (68 atoms): 24 s each on one H100.", "r²SCAN+rVV10 single points of a cluster lifted off its slab, with the search for lower states, in the DFT code, 2 runs (4 atoms): 11 to 14 s each on one H100."]}